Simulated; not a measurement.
{"property": "segregation of a dopant, solute or vacancy to a planar fault", "host": "Mo", "host_structure": "bcc", "fault": "coherent twin boundary on (1 1 2)", "guest": "Be on a site of Mo", "series": ["Guests on sites of Mo at the coherent twin boundary on (1 1 2) in bcc Mo"], "definition": "A segregation energy is that of the cell with the guest at a site, less that with it at the reference, 9.0 Å from the fault's middle. A negative one means that the fault binds the guest. The crystal is mirrored across the boundary.", "method": "r²SCAN, with plane waves and PAW, in a fixed periodic cell of 168 sites, in which the faults lie 18 Å apart and the guest 8.9 Å from its images. The learned potential PET-MAD, which knows no charge, relaxed 15 starts, with the guest or its neighbours pushed off each site. r²SCAN relaxed every atom, from each ideal site, keeping each start's symmetry, with each grain's centre held sideways, and also the joint centre of the two twin planes. The plane waves faded out smoothly about a cutoff of 450 eV, with Gaussian smearing of 0.2 eV, and energies are taken to zero width. It was relaxed on 4×4×1 k-points, and its energy is on 7×7×2. The DFT code's search for lower electronic states ran on each final structure, on the coarser mesh, and included magnetic ones. PBEsol and RPBE repeated the main sites as single points on r²SCAN's structures, at 300 and 300 eV. The structures were scaled by 0.993 for PBEsol and 1.008 for RPBE, which brings the pure host to that functional's own volume. There is no spin–orbit coupling, and no vibration or temperature. Neighbours are listed out to 3.33 Å, or to 1.22 times the nearest one's distance if that is more.", "known_errors": "These segregation energies haven't been checked against measurements. Wider or longer cells, or denser k-meshes, moved the energies of ten substitutional solutes in nonmagnetic elemental metals by 0.005 eV (5%) on average, and at most by 0.02. Larger cells weren't tried in compounds. A search with three times the starts and no symmetry changed one of 13 cases drawn at random, none of them an interstitial, by over 0.01 eV. That was Ni in TiN, by 0.06, which can leave its site in several directions. A metal's expansion is an estimate, corrected by the finer mesh's stress and a guessed stiffness, and can differ by 0.05 Å from its relaxed structure's.", "doubts": ["Some of these results are doubtful; see the notes after them."], "segregation_energy_on_the_site_nearest_the_fault's_middle_eV": {"r2SCAN": 0.123, "PBEsol": 0.15, "RPBE": 0.144}, "agreement": "The methods agree on the sign. They span 0.027, or 19% of their mean size.", "lowest_site_near_the_fault": {"height_ang": -1.36, "segregation_energy_eV": {"r2SCAN": -0.196, "PBEsol": -0.149, "RPBE": -0.158}}, "sites": [{"height_ang": 0.0, "segregation_energy_eV": {"r2SCAN": 0.123, "PBEsol": 0.15, "RPBE": 0.144}, "r2SCAN": {"without_the_guest": {"neighbours_ang": "2 Mo at 2.729, 2 Mo at 2.762, 4 Mo at 2.767, 4 Mo at 3.171, 2 Mo at 3.186", "bader_charge_e": 0.0}, "neighbours_ang": "1 Mo at 2.717, 3 Mo at 2.727, 4 Mo at 2.754, 4 Mo at 3.105, 2 Mo at 3.167", "move_off_the_site_ang": 0.03, "bader_charge_e": 0.7, "segregation_on_the_coarser_mesh_eV": 0.14}}, {"height_ang": -1.36, "segregation_energy_eV": {"r2SCAN": -0.196, "PBEsol": -0.149, "RPBE": -0.158}, "r2SCAN": {"without_the_guest": {"neighbours_ang": "1 Mo at 2.698, 3 Mo at 2.711, 2 Mo at 2.729, 2 Mo at 2.767, 1 Mo at 3.130, 2 Mo at 3.143, 2 Mo at 3.171", "bader_charge_e": -0.02}, "neighbours_ang": "1 Mo at 2.600, 2 Mo at 2.664, 1 Mo at 2.681, 1 Mo at 2.699, 1 Mo at 2.728, 2 Mo at 2.798, 1 Mo at 2.960, 2 Mo at 3.044, 2 Mo at 3.183", "move_off_the_site_ang": 0.11, "bader_charge_e": 0.66, "segregation_on_the_coarser_mesh_eV": -0.213}}, {"height_ang": -2.61, "segregation_energy_eV": {"r2SCAN": 0.108}, "r2SCAN": {"without_the_guest": {"neighbours_ang": "2 Mo at 2.711, 1 Mo at 2.719, 2 Mo at 2.729, 2 Mo at 2.734, 1 Mo at 2.762, 4 Mo at 3.143, 1 Mo at 3.150, 1 Mo at 3.186", "bader_charge_e": 0.01}, "neighbours_ang": "1 Mo at 2.701, 1 Mo at 2.719, 4 Mo at 2.728, 1 Mo at 2.749, 1 Mo at 2.756, 3 Mo at 3.076, 2 Mo at 3.080, 1 Mo at 3.157", "move_off_the_site_ang": 0.02, "bader_charge_e": 0.68, "segregation_on_the_coarser_mesh_eV": 0.099}}, {"height_ang": -7.75, "segregation_energy_eV": {"r2SCAN": 0.026}, "r2SCAN": {"without_the_guest": {"neighbours_ang": "7 Mo at 2.728, 1 Mo at 2.735, 6 Mo at 3.150", "bader_charge_e": 0.0}, "neighbours_ang": "2 Mo at 2.720, 5 Mo at 2.733, 1 Mo at 2.735, 4 Mo at 3.090, 2 Mo at 3.094", "move_off_the_site_ang": 0.0, "bader_charge_e": 0.71, "segregation_on_the_coarser_mesh_eV": 0.018}}, {"height_ang": -9.04, "role": "the reference", "stands_at_eV": 0.0, "r2SCAN": {"without_the_guest": {"neighbours_ang": "8 Mo at 2.728, 6 Mo at 3.150", "bader_charge_e": 0.0}, "neighbours_ang": "2 Mo at 2.718, 6 Mo at 2.733, 6 Mo at 3.091", "move_off_the_site_ang": 0.0, "bader_charge_e": 0.71}}], "relaxation_volume_at_the_reference_from_the_cell's_pressure_r2SCAN_ang3": -4.8, "clean_fault_r2SCAN": {"energy_mJ_per_m2": 637, "expansion_along_the_normal_ang": 0.07, "volume_for_each_site_ang3": 15.7}, "perfect_crystal_r2SCAN": {"space_group": "Im-3m (229)", "unstrained_cell_to_which_the_indices_refer": {"a_ang": 3.151, "b_ang": 3.151, "c_ang": 3.151, "alpha": 90.0, "beta": 90.0, "gamma": 90.0}, "bulk_modulus_at_fixed_shape_and_sites_GPa": 272}, "structures_r2SCAN": {"about": "The atoms are those nearest the guest, in Å from it, with z along the fault's normal.", "cell_ang": [[0.0, -8.912, 0.0], [8.186, 4.456, 0.0], [0.0, 0.0, 36.151]], "at_a_height_of_0.0_ang": ["Be 0.000 0.000 0.000", "Mo -2.717 0.000 0.000", "Mo 2.724 0.000 0.000", "Mo -0.858 0.000 -2.590", "Mo -0.858 0.000 2.590", "Mo 0.951 -2.212 -1.337", "Mo 0.951 -2.212 1.337", "Mo 0.951 2.212 -1.337", "Mo 0.951 2.212 1.337", "Mo -1.745 2.198 -1.328", "Mo -1.745 2.198 1.328", "Mo -1.745 -2.198 -1.328", "Mo -1.745 -2.198 1.328", "Mo 1.839 0.000 -2.579", "Mo 1.839 0.000 2.579", "Mo -3.601 0.000 -2.604", "Mo -3.601 0.000 2.604", "Mo 0.030 4.456 0.000", "Mo 0.057 -2.232 -3.889", "Mo 0.057 -2.232 3.889", "Mo 0.057 2.232 -3.889", "Mo 0.057 2.232 3.889", "Mo 3.687 -2.223 -1.351", "Mo 3.687 -2.223 1.351", "Mo 3.687 2.223 -1.351", "Mo 3.687 2.223 1.351"], "at_the_reference": ["Be 0.000 0.000 0.000", "Mo -0.902 0.000 -2.564", "Mo 0.902 0.000 2.564", "Mo 2.731 0.000 -0.001", "Mo -2.731 0.000 0.001", "Mo -0.913 2.236 1.281", "Mo 0.913 2.236 -1.281", "Mo -0.913 -2.236 1.281", "Mo 0.913 -2.236 -1.281", "Mo -1.790 0.000 2.519", "Mo 1.790 0.000 -2.519", "Mo -1.789 2.186 -1.257", "Mo 1.789 2.186 1.257", "Mo -1.789 -2.186 -1.257", "Mo 1.789 -2.186 1.257", "Mo 0.000 2.232 3.849", "Mo 0.000 2.232 -3.849", "Mo 0.000 -2.232 3.849", "Mo 0.000 -2.232 -3.849", "Mo 3.642 0.000 2.560", "Mo -3.642 0.000 -2.560", "Mo -3.639 -2.229 1.281", "Mo 3.639 2.229 -1.281", "Mo -3.639 2.229 1.281", "Mo 3.639 -2.229 -1.281", "Mo 0.000 -4.456 0.000"]}, "notes_on_the_results": {"doubts": ["The two farthest sites differ by 0.026 eV, or 13% of the largest energy near the fault, so the reference is that uncertain."]}, "run_times": ["r²SCAN relaxation of the perfect crystal, in the DFT code (1 atoms): 13 s on 8 vCPUs (AMD EPYC).", "a search of a boundary's structures on the learned potential PET-MAD (28 atoms): 36 s on 16 vCPUs (Intel Xeon).", "r²SCAN relaxation of a fault, with single points of it and of the perfect crystal, in the DFT code, in which at least one calculation stopped for want of memory (28 atoms): 1,728 s on 16 vCPUs (AMD EPYC).", "a search of a guest's sites and forms on the learned potential PET-MAD (168 atoms): 97 s on 16 vCPUs (AMD EPYC).", "r²SCAN runs of the wide cell without a guest, in the DFT code, 2 runs (168 atoms): 269 to 1,948 s each on 16 vCPUs (AMD EPYC).", "r²SCAN relaxation and single point of a guest at one site, in the DFT code, 5 runs (168 atoms): 2,318 to 3,182 s each on 32 vCPUs (AMD EPYC).", "PBEsol search for the perfect crystal's volume, in the DFT code (1 atoms): 5 s on 8 vCPUs (AMD EPYC).", "PBEsol single points on r²SCAN's structures, in the DFT code, 3 runs (168 atoms): 1,252 to 1,442 s each on 16 vCPUs (AMD EPYC).", "RPBE search for the perfect crystal's volume, in the DFT code (1 atoms): 6 s on 8 vCPUs (AMD EPYC).", "RPBE single points on r²SCAN's structures, in the DFT code, 3 runs (168 atoms): 1,188 to 1,335 s each on 16 vCPUs (AMD EPYC)."]}